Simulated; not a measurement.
{"series": "Covers on the 1.13 nm (110) film of CoSi2 (fluorite)", "what_changes": "the element on its upper face, at 5.0 atoms per nm²", "about": "These values are gathered from the members' own records, and the series may have further members that aren't given here. A pair of members is compared in the methods that have both. The methods disagree on it if two put it in opposite orders, each by more than any stated margin, and it's otherwise too close to tell if one is within that margin. Signs are counted likewise. A percentage is null where the mean size is within the margin. Agreement between methods doesn't show that they're right.", "quantities": [{"quantity": "the change in the ballistic conductance along [1-10], in % of the bare film's", "methods_and_checks": ["Plane-wave DFT in VASP, for perfect, free-standing cuts through the crystal, relaxed in r²SCAN, and scaled to each other method's lattice. The cover has one atom in each repeat of the bare film, or 5.0 per nm². It's perfectly ordered, so it changes the bands but scatters nothing. Its atoms lie 3.8 Å apart, in rows that are 5.3 Å apart and run at 0° to [1-10] and 90° to [001]. Sizes are nominal. The ballistic conductance counts the open channels at 300 K, and isn't a resistivity. It hasn't been checked against measurements."], "members": [{"member": "Cl", "r²SCAN": -12.0, "PBEsol": -12.0, "RPBE": -12.0}, {"member": "F", "r²SCAN": -10.0, "PBEsol": -13.0, "RPBE": -13.0}, {"member": "H", "r²SCAN": 4.0, "PBEsol": 3.0, "RPBE": 3.0}, {"member": "N", "note": "In r²SCAN the cover is unstable to its molecules at this coverage.", "r²SCAN": -26.0, "PBEsol": -24.0, "RPBE": -24.0}, {"member": "O", "r²SCAN": -10.0, "PBEsol": -8.0, "RPBE": -9.0}], "agreement": {"margin": 3.0, "all methods": {"on_each_member's_sign": {"agree": 4, "disagree": 0, "too_close_to_tell": 1}, "on_each_pair's_order": {"agree": 7, "disagree": 0, "too_close_to_tell": 3}}, "PBEsol against r²SCAN": {"on_each_member's_sign": {"agree": 4, "disagree": 0, "too_close_to_tell": 1}, "on_each_pair's_order": {"agree": 7, "disagree": 0, "too_close_to_tell": 3}, "mean_difference": 0.0, "mean_absolute_difference_as_percent_of_the_mean_size": 12.9, "mean_absolute_difference_in_changes_between_members_as_percent_of_their_mean_size": 21.0}, "RPBE against r²SCAN": {"on_each_member's_sign": {"agree": 4, "disagree": 0, "too_close_to_tell": 1}, "on_each_pair's_order": {"agree": 7, "disagree": 0, "too_close_to_tell": 3}, "mean_difference": -0.2, "mean_absolute_difference_as_percent_of_the_mean_size": 11.3, "mean_absolute_difference_in_changes_between_members_as_percent_of_their_mean_size": 19.4}}}, {"quantity": "the change in the ballistic conductance along [001], in % of the bare film's", "methods_and_checks": ["Plane-wave DFT in VASP, for perfect, free-standing cuts through the crystal, relaxed in r²SCAN, and scaled to each other method's lattice. The cover has one atom in each repeat of the bare film, or 5.0 per nm². It's perfectly ordered, so it changes the bands but scatters nothing. Its atoms lie 3.8 Å apart, in rows that are 5.3 Å apart and run at 0° to [1-10] and 90° to [001]. Sizes are nominal. The ballistic conductance counts the open channels at 300 K, and isn't a resistivity. It hasn't been checked against measurements."], "members": [{"member": "Cl", "r²SCAN": -12.0, "PBEsol": -11.0, "RPBE": -11.0}, {"member": "F", "r²SCAN": 0.0, "PBEsol": 1.0, "RPBE": 2.0}, {"member": "H", "r²SCAN": 0.0, "PBEsol": 3.0, "RPBE": 2.0}, {"member": "N", "note": "In r²SCAN the cover is unstable to its molecules at this coverage.", "r²SCAN": 2.0, "PBEsol": 7.0, "RPBE": 11.0}, {"member": "O", "r²SCAN": 10.0, "PBEsol": 17.0, "RPBE": 17.0}], "agreement": {"margin": 3.0, "all methods": {"on_each_member's_sign": {"agree": 2, "disagree": 0, "too_close_to_tell": 3}, "on_each_pair's_order": {"agree": 7, "disagree": 0, "too_close_to_tell": 3}}, "PBEsol against r²SCAN": {"on_each_member's_sign": {"agree": 2, "disagree": 0, "too_close_to_tell": 3}, "on_each_pair's_order": {"agree": 7, "disagree": 0, "too_close_to_tell": 3}, "mean_difference": 3.4, "mean_absolute_difference_as_percent_of_the_mean_size": 70.8, "mean_absolute_difference_in_changes_between_members_as_percent_of_their_mean_size": 34.8}, "RPBE against r²SCAN": {"on_each_member's_sign": {"agree": 2, "disagree": 0, "too_close_to_tell": 3}, "on_each_pair's_order": {"agree": 7, "disagree": 0, "too_close_to_tell": 3}, "mean_difference": 4.2, "mean_absolute_difference_as_percent_of_the_mean_size": 87.5, "mean_absolute_difference_in_changes_between_members_as_percent_of_their_mean_size": 45.7}}}]}